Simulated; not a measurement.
{"material": "amorphous As₁₆Ge₁₄Si₁₁Se₅₉", "family": "chalcogenide glasses", "design": {"Ge": 14, "As": 16, "Sb": 0, "Si": 11, "Ga": 0, "chalcogens": {"Se": 100}}, "nominal_atomic_percent": {"As": 16, "Ge": 14, "Si": 11, "Se": 59.0}, "method": "One small cell of this glass, which a learned potential quenched from the melt. r²SCAN-D3 in the DFT code relaxed the atoms without spin, in a cell whose volume the potential had set, and HSE06 was run on the result. A gap lies between a cell's highest filled and lowest empty levels at Γ. The gap without tail states leaves about four orbitals per hundred atoms out of each band. The formation energy is from the elements' crystals, with no correction. The quench is many orders of magnitude faster than any real melt's, and the glass has no hydrogen or pores, so a deposited film may be denser or lighter. This composition may crystallise or unmix when it is really melted. In tests r²SCAN-D3 lowered the potential's resting cells by 20 to 75 meV/atom, so the potential's structures are approximate.", "check_against_measurements": "None of these values has been checked against measurements.", "atoms_in_the_cell": {"As": 14, "Ge": 11, "Se": 47, "Si": 8}, "shows_crystalline_order": false, "formation_energy_ev_per_atom": -0.181, "r2scan_gap_ev": 1.376, "r2scan_gap_without_tail_states_ev": 1.79, "hse06_gap_ev": 1.82, "hse06_gap_without_tail_states_ev": 2.307, "relaxation": {"converged": true, "steps": 18, "energy_change_ev": -2.387, "largest_force_left_ev_per_angstrom": 0.047}, "structure_from_the_learned_potential": {"cubic_cell_side_angstrom": 13.577, "positions_angstrom": {"As": [[0.365, 7.177, 12.909], [0.714, 6.254, 1.642], [8.247, 10.834, 0.185], [2.879, 6.621, 10.796], [6.006, 11.524, 3.437], [2.15, 7.75, 6.699], [8.747, 8.679, 12.6], [7.775, 11.101, 6.547], [11.955, 2.627, 9.937], [4.956, 10.813, 1.287], [1.171, 0.89, 5.312], [10.227, 1.086, 7.115], [7.718, 7.111, 0.666], [2.362, 4.192, 10.637]], "Ge": [[3.25, 9.882, 4.493], [1.857, 4.034, 6.949], [7.839, 0.841, 7.708], [1.533, 10.414, 9.684], [12.209, 4.848, 1.991], [9.455, 5.546, 3.292], [8.913, 6.526, 7.037], [3.998, 3.679, 1.715], [6.49, 5.205, 4.152], [10.089, 9.468, 8.059], [4.312, 10.833, 8.001]], "Se": [[12.177, 8.841, 13.107], [3.974, 12.151, 4.632], [10.05, 6.196, 1.098], [7.245, 5.444, 12.589], [12.511, 5.442, 12.065], [8.946, 10.117, 2.407], [4.968, 6.224, 9.615], [6.877, 13.56, 2.427], [10.376, 10.365, 10.287], [1.568, 4.065, 0.858], [13.282, 1.851, 11.85], [13.563, 2.838, 6.052], [6.823, 2.562, 9.21], [10.337, 12.014, 13.377], [6.546, 1.323, 5.796], [8.057, 3.608, 3.366], [0.033, 8.57, 9.496], [3.918, 6.937, 12.982], [9.988, 3.546, 7.22], [11.179, 7.514, 7.379], [2.333, 5.752, 5.359], [0.244, 11.663, 11.233], [13.005, 12.854, 5.879], [3.474, 2.351, 7.602], [8.433, 5.994, 9.428], [6.662, 9.001, 11.418], [0.895, 5.001, 8.907], [3.932, 2.031, 3.409], [0.489, 0.887, 2.97], [3.468, 12.696, 0.946], [5.811, 5.086, 6.479], [5.185, 2.392, 0.12], [4.842, 5.75, 2.489], [9.899, 3.164, 11.091], [7.406, 12.293, 8.615], [10.341, 0.05, 3.234], [1.979, 11.599, 7.719], [4.428, 8.66, 6.252], [3.733, 9.804, 10.205], [7.746, 8.935, 7.751], [11.195, 0.455, 9.219], [10.184, 11.203, 6.435], [12.623, 10.957, 2.691], [3.534, 9.125, 2.261], [11.548, 5.324, 4.312], [7.927, 7.169, 4.168], [1.065, 9.169, 5.067]], "Si": [[12.481, 9.812, 11.039], [12.486, 13.009, 3.677], [5.641, 2.915, 7.142], [4.863, 0.774, 1.713], [5.766, 6.896, 11.648], [8.848, 3.811, 9.178], [10.57, 11.691, 2.041], [0.605, 3.912, 12.241]]}}, "structure_relaxed_by_dft": {"cubic_cell_side_angstrom": 13.577, "positions_angstrom": {"As": [[0.15, 7.5, 12.534], [0.463, 6.905, 1.342], [8.273, 10.463, 0.285], [2.576, 6.671, 10.766], [6.032, 10.919, 3.874], [1.972, 7.386, 6.728], [8.675, 8.412, 12.503], [6.957, 11.48, 7.091], [11.797, 2.624, 10.204], [5.26, 10.28, 1.595], [1.412, 0.634, 5.153], [10.211, 1.013, 7.563], [7.533, 6.99, 0.641], [2.122, 4.221, 10.839]], "Ge": [[3.069, 9.658, 4.587], [1.786, 3.765, 7.104], [7.808, 0.955, 8.179], [1.447, 10.712, 9.623], [12.202, 5.249, 1.586], [9.576, 5.369, 3.335], [9.788, 6.297, 6.651], [4.536, 3.249, 1.332], [6.68, 4.978, 4.271], [9.729, 9.902, 7.728], [4.27, 10.708, 8.117]], "Se": [[11.995, 9.107, 12.814], [3.935, 11.853, 4.749], [9.606, 5.722, 0.96], [6.876, 5.417, 12.491], [12.23, 5.714, 11.863], [9.56, 9.948, 2.287], [4.714, 6.297, 9.583], [7.182, 12.869, 3.22], [10.121, 10.521, 10.028], [1.197, 4.61, 0.884], [12.875, 2.101, 12.336], [0.126, 2.227, 6.452], [6.855, 2.943, 9.308], [10.001, 12.022, 13.063], [6.6, 1.305, 6.118], [8.4, 3.392, 3.957], [13.475, 8.927, 9.231], [3.659, 7.162, 12.875], [10.275, 3.465, 7.503], [11.091, 8.37, 6.628], [2.057, 5.378, 5.378], [0.075, 11.902, 11.142], [13.23, 12.561, 5.343], [3.536, 2.278, 7.773], [8.654, 6.398, 8.957], [6.599, 8.992, 11.409], [0.758, 4.853, 8.947], [4.327, 1.751, 3.352], [0.815, 1.126, 2.845], [4.368, 12.355, 0.812], [5.757, 5.11, 6.484], [6.513, 1.846, 0.599], [5.196, 5.365, 2.563], [9.681, 3.404, 11.188], [6.992, 12.617, 9.272], [10.646, 0.115, 2.777], [2.163, 11.822, 7.674], [4.172, 8.414, 6.356], [3.552, 9.988, 10.354], [7.433, 9.228, 7.745], [11.263, 0.359, 9.622], [9.358, 11.799, 6.347], [13.036, 11.335, 1.782], [3.39, 8.962, 2.371], [11.798, 5.405, 4.065], [8.124, 6.971, 4.425], [0.905, 8.891, 5.153]], "Si": [[12.269, 10.117, 10.741], [12.814, 13.128, 3.183], [5.617, 3.016, 7.237], [5.552, 0.391, 2.005], [5.528, 6.989, 11.587], [8.945, 4.195, 9.198], [10.801, 11.738, 1.598], [0.257, 4.179, 12.335]]}}, "run_times": ["a learned potential's quench at 0.5 K/ps in LAMMPS, 4 melts to a run, 4 runs (400 atoms): 6,485 to 6,581 s each on 4 vCPUs (AMD EPYC).", "a learned potential's quench of 6 small cells in LAMMPS (78 atoms): 220 s on 4 vCPUs (AMD EPYC).", "r²SCAN-D3 relaxation, 6 runs (76 to 82 atoms): 81 to 392 s each on 16 vCPUs (AMD EPYC, Intel Xeon).", "r²SCAN-D3 single point, 6 runs (76 to 82 atoms): 10 to 27 s each on 16 vCPUs (AMD EPYC, Intel Xeon).", "HSE06 single point, 6 runs (76 to 82 atoms): 27 to 102 s each on 16 vCPUs (AMD EPYC, Intel Xeon)."]}